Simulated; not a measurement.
{"property": "segregation of a dopant, solute or vacancy to a planar fault", "host": "W", "host_structure": "bcc", "fault": "top of the slip by 1/2[1 1 -1] on (1 1 2)", "guest": "Bi on a site of W", "series": ["Guests on sites of W at the top of the slip by 1/2[1 1 -1] on (1 1 2) in bcc W"], "definition": "A segregation energy is that of the cell with the guest at a site, less that with it at the reference, 11.1 Å from the fault's middle. A negative one means that the fault binds the guest. The crystal has slipped by 0.43 of the vector, where its energy is highest, so a negative one lowers the barrier to slip.", "method": "r²SCAN, with plane waves and PAW, in a fixed periodic cell of 102 sites, in which the faults lie 22 Å apart and the guest 9.0 Å from its images. The learned potential PET-MAD, which knows no charge, relaxed 15 starts, with the guest or its neighbours pushed off each site. r²SCAN relaxed every atom, from each ideal site, keeping each start's symmetry, with each atomic plane's centre held sideways. The plane waves faded out smoothly about a cutoff of 330 eV, with Gaussian smearing of 0.2 eV, and energies are taken to zero width. It was relaxed on 4×4×1 k-points, and its energy is on 7×7×2. The DFT code's search for lower electronic states ran on each final structure, on the coarser mesh, and included magnetic ones. PBEsol and RPBE repeated the main sites as single points on r²SCAN's structures, at 330 and 330 eV. The structures were scaled by 0.995 for PBEsol and 1.009 for RPBE, which brings the pure host to that functional's own volume. There is no spin–orbit coupling, and no vibration or temperature. Neighbours are listed out to 3.35 Å, or to 1.22 times the nearest one's distance if that is more.", "known_errors": "These segregation energies haven't been checked against measurements. Wider or longer cells, or denser k-meshes, moved the energies of ten substitutional solutes in nonmagnetic elemental metals by 0.005 eV (5%) on average, and at most by 0.02. Larger cells weren't tried in compounds. A search with three times the starts and no symmetry changed one of 13 cases drawn at random, none of them an interstitial, by over 0.01 eV. That was Ni in TiN, by 0.06, which can leave its site in several directions. A metal's expansion is an estimate, corrected by the finer mesh's stress and a guessed stiffness, and can differ by 0.05 Å from its relaxed structure's.", "segregation_energy_on_the_site_nearest_the_fault's_middle_eV": {"r2SCAN": -1.718, "PBEsol": -1.634, "RPBE": -1.602}, "agreement": "The methods agree on the sign. They span 0.116, or 7% of their mean size.", "sites": [{"height_ang": -0.75, "segregation_energy_eV": {"r2SCAN": -1.718, "PBEsol": -1.634, "RPBE": -1.602}, "r2SCAN": {"without_the_guest": {"neighbours_ang": "2 W at 2.713, 5 W at 2.743, 1 W at 2.869, 3 W at 3.168", "bader_charge_e": -0.03}, "neighbours_ang": "2 W at 2.780, 2 W at 2.811, 1 W at 2.826, 1 W at 2.857, 1 W at 2.950, 1 W at 2.969, 2 W at 3.187, 1 W at 3.221", "move_off_the_site_ang": 0.05, "bader_charge_e": -0.25, "segregation_on_the_coarser_mesh_eV": -1.744}}, {"height_ang": -2.04, "segregation_energy_eV": {"r2SCAN": -0.724, "PBEsol": -0.67, "RPBE": -0.66}, "r2SCAN": {"without_the_guest": {"neighbours_ang": "1 W at 2.736, 4 W at 2.743, 2 W at 2.747, 1 W at 2.869, 1 W at 3.162, 4 W at 3.169", "bader_charge_e": 0.03}, "neighbours_ang": "2 W at 2.822, 2 W at 2.837, 2 W at 2.854, 1 W at 2.879, 1 W at 2.896, 2 W at 3.149, 2 W at 3.237, 1 W at 3.247", "move_off_the_site_ang": 0.11, "bader_charge_e": -0.26, "segregation_on_the_coarser_mesh_eV": -0.779}}, {"height_ang": -3.34, "segregation_energy_eV": {"r2SCAN": 0.046}, "r2SCAN": {"without_the_guest": {"neighbours_ang": "1 W at 2.732, 2 W at 2.738, 5 W at 2.745, 1 W at 3.158, 2 W at 3.163, 3 W at 3.170", "bader_charge_e": 0.01}, "neighbours_ang": "1 W at 2.808, 1 W at 2.823, 5 W at 2.830, 1 W at 2.834, 3 W at 3.181, 3 W at 3.189", "move_off_the_site_ang": 0.02, "bader_charge_e": -0.24, "segregation_on_the_coarser_mesh_eV": -0.007}}, {"height_ang": -9.8, "segregation_energy_eV": {"r2SCAN": 0.015}, "r2SCAN": {"without_the_guest": {"neighbours_ang": "8 W at 2.744, 6 W at 3.169", "bader_charge_e": 0.0}, "neighbours_ang": "7 W at 2.826, 1 W at 2.833, 5 W at 3.183, 1 W at 3.193", "move_off_the_site_ang": 0.0, "bader_charge_e": -0.24, "segregation_on_the_coarser_mesh_eV": -0.014}}, {"height_ang": -11.09, "role": "the reference", "stands_at_eV": 0.0, "r2SCAN": {"without_the_guest": {"neighbours_ang": "8 W at 2.744, 6 W at 3.169", "bader_charge_e": 0.0}, "neighbours_ang": "8 W at 2.827, 4 W at 3.183, 2 W at 3.190", "move_off_the_site_ang": 0.0, "bader_charge_e": -0.25}}], "relaxation_volume_at_the_reference_from_the_cell's_pressure_r2SCAN_ang3": 6.3, "clean_fault_r2SCAN": {"energy_mJ_per_m2": 2019, "expansion_along_the_normal_ang": 0.19, "volume_for_each_site_ang3": 16.05}, "perfect_crystal_r2SCAN": {"space_group": "Im-3m (229)", "unstrained_cell_to_which_the_indices_refer": {"a_ang": 3.169, "b_ang": 3.169, "c_ang": 3.169, "alpha": 90.0, "beta": 90.0, "gamma": 90.0}, "bulk_modulus_at_fixed_shape_and_sites_GPa": 319}, "structures_r2SCAN": {"about": "The atoms are those nearest the guest, in Å from it, with z along the fault's normal.", "cell_ang": [[0.0, -8.963, 0.0], [8.233, 4.482, 0.0], [0.65, -2.241, 22.181]], "at_a_height_of_-0.75_ang": ["Bi 0.000 0.000 0.000", "W -0.308 2.323 1.495", "W -0.305 -2.326 1.494", "W -0.939 2.279 -1.351", "W -0.942 -2.277 -1.353", "W 0.926 0.000 -2.670", "W 0.643 0.001 2.784", "W 2.949 0.000 -0.054", "W -2.968 0.002 -0.043", "W 1.836 -2.231 -1.342", "W 1.840 2.233 -1.341", "W -1.857 0.002 -2.632", "W -2.122 0.000 2.784", "W 2.494 -2.274 1.473", "W 2.493 2.279 1.473", "W -3.007 -2.259 1.471", "W -3.013 2.264 1.470", "W 3.372 0.002 2.734", "W -0.003 4.482 -0.091", "W -3.670 -2.229 -1.345", "W -3.669 2.232 -1.344", "W -0.011 -2.241 -3.929", "W -0.011 2.244 -3.929", "W 3.677 0.000 -2.648", "W -1.191 -2.245 4.064", "W -1.190 2.248 4.062", "W 1.560 2.248 4.060", "W 1.561 -2.246 4.060"], "at_the_reference": ["Bi 0.000 0.000 0.000", "W 2.825 0.000 0.000", "W -2.825 0.000 0.000", "W 0.936 2.308 1.335", "W -0.936 -2.308 -1.335", "W 0.936 -2.310 1.335", "W -0.936 2.310 -1.335", "W 0.935 0.000 -2.670", "W -0.935 0.000 2.670", "W 1.845 2.242 -1.302", "W -1.845 -2.242 1.302", "W 1.844 -2.243 -1.302", "W -1.844 2.243 1.302", "W 1.840 0.000 2.606", "W -1.840 0.000 -2.606", "W 3.653 -2.240 1.308", "W -3.653 2.240 -1.308", "W 3.653 2.240 1.308", "W -3.653 -2.240 -1.308", "W 0.000 4.482 0.000", "W -3.670 0.000 2.603", "W 3.670 0.000 -2.603", "W -0.001 -2.251 -3.901", "W 0.001 2.251 3.901", "W 0.000 2.250 -3.901", "W 0.000 -2.250 3.901"]}, "run_times": ["r²SCAN relaxation of the perfect crystal, in the DFT code (1 atoms): 11 s on 8 vCPUs (AMD EPYC).", "r²SCAN single points of the perfect crystal, in the DFT code (17 atoms): 306 s on 8 vCPUs (AMD EPYC).", "r²SCAN relaxations and single points along a slip, in the DFT code, 2 runs (17 atoms): 165 to 1,400 s each on 16 vCPUs (AMD EPYC).", "a search of a guest's sites and forms on the learned potential PET-MAD (102 atoms): 40 s on 16 vCPUs (AMD EPYC).", "r²SCAN runs of the wide cell without a guest, in the DFT code, 2 runs (102 atoms): 457 to 563 s each on 16 vCPUs (AMD EPYC, Intel Xeon).", "r²SCAN relaxation and single point of a guest at one site, in the DFT code, 5 runs (102 atoms): 1,082 to 3,259 s each on 16 vCPUs (AMD EPYC, AMD EPYC 9755, Intel Xeon).", "PBEsol search for the perfect crystal's volume, in the DFT code (1 atoms): 5 s on 8 vCPUs (AMD EPYC).", "PBEsol single points on r²SCAN's structures, in the DFT code, 3 runs (102 atoms): 377 to 786 s each on 16 vCPUs (AMD EPYC, AMD EPYC 9755, Intel Xeon 6975P-C).", "RPBE search for the perfect crystal's volume, in the DFT code (1 atoms): 5 s on 8 vCPUs (AMD EPYC).", "RPBE single points on r²SCAN's structures, in the DFT code, 3 runs (102 atoms): 408 to 923 s each on 16 vCPUs (AMD EPYC, AMD EPYC 9755)."]}